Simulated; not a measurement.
{"material": "P3₁21 BiPO₄(10-10) on I-42d CuAlS₂(101)", "family": "junctions of semiconductors and insulators", "design": {"substrate": "CuAlS2", "film": "BiPO4", "fit": 1}, "method": "One abrupt interface between two stoichiometric slabs in vacuum, at 0 K, with the film strained to the substrate. Indices are on the axes of each space group's standard setting. Each crystal was relaxed beforehand in r²SCAN+rVV10 in VASP. The learned potential PET-MAD ranked its faces and endings, and with D3 chose the arrangement, and but for magnetic metals and some other magnets set the film's thinning and inner displacements and each slab's far face, which DFT holds as they are. r²SCAN+rVV10 in our DFT code (PAW, 480 eV, dipole correction) relaxed up to 6 Å on each side of the interface, and the same atoms of each slab alone, for up to three pairs of endings. The values are those of the pair with the highest work of separation less the cost of its two cuts, which is the potential's less what the bare slabs gain in DFT. A further search with PET-MAD and D3 then tried BiPO₄(10-10) with further neutral cuts. Its best pair of endings was relaxed in the same way, with its next if that was within 0.5 J/m², unless the potential put them over 1.5 J/m² behind the first search's best. They're ranked against single points of the first search's leading pair on that build, whose relaxed bare substrate they use where they share it. In that ranking the cuts' costs are from the bare slabs' DFT energies. Any lead of under 0.4 J/m² then counts as a tie, as does one against a further pair that rests on the cost of a slab whose two faces are unlike. Band edges are those of the unstrained bulk crystals in HSE06, plus any spin–orbit shift, lined up by the atoms' potentials in each slab's middle, and followed to the interface along any field there. The spin–orbit shifts of BiPO₄ are HSE06's own, on that build. They're how far the whole zone's edges move, against the mean potential, when the coupling is turned on. The spin–orbit shifts of CuAlS₂ are from r²SCAN in VASP.", "check_against_measurements": {"summary": "The valence offsets were compared with published measurements on 103 pairs, whatever face was measured, and the conduction offsets on 40, many of them derived from measured gaps. They were 0.91 and 0.93 eV off (root mean square). Half of the valence offsets were within 0.38 eV, but 19 missed by over 1 eV, and the worst by 3.9 eV. Sorted afterwards, those with a face that is said to be made neutral by a partly filled plane, or with a warning of a field, did no better than predicting no change, and those with a gap of over 6 eV were about 1.2 eV off. The work and the dipole are unchecked. About a fifth of the library was added after this comparison: most of its magnets, ordered alloys and semimetals, every crystal of over 24 atoms, and those with Pr, Nd or a noble gas.", "properties": {"valence offset": {"bar": "missed, with a mean error in a change of 0.92 eV, against a bar of 0.35 and 1.76 for predicting no change", "least_change_taken_as_resolved": "0.95 eV"}, "conduction offset": {"bar": "missed, with a mean error in a change of 0.70 eV, against a bar of 0.35 and 1.42 for predicting no change", "least_change_taken_as_resolved": "0.95 eV"}}}, "known_limit": "Our DFT code often warns that a k-mesh, which is shifted off Γ, lacks the crystal's symmetry. For 107 bulk crystals with that warning, the HSE06 gaps were within 0.1 eV of VASP's. Its effect on the slabs is untested.", "warnings": ["Nothing tests how far the two crystals would react in time, or whether this interface could be grown. Other faces, endings or oxygen contents can give very different values."], "caution": "Some of these results are doubtful; see the notes after them.", "substrate": {"formula": "CuAlS2", "space_group": "I-42d", "lattice_lengths_A": [5.277, 5.277, 10.446], "face": "(101)", "cells_in_the_ending": 1, "outer_planes_before_relaxing": "S, Al at 0.6 Å, S at 1.1 Å, Al at 1.7 Å", "on_the_relaxed_bare_face": "each element's outermost atom lies at a depth of 0.0 Å for S, 1.2 Å for Al and 2.8 Å for Cu", "hse06_gap_eV": 3.14, "r2scan_rvv10_gap_without_spin_orbit_coupling_eV": 2.23, "spin_orbit_coupling_included": true, "bare_ionisation_energy_eV": 6.51, "bare_electron_affinity_eV": 3.37}, "film": {"formula": "BiPO4", "space_group": "P3_121", "lattice_lengths_A": [6.953, 6.953, 6.444], "face": "(10-10)", "cells_in_the_ending": 1, "outer_planes_before_relaxing": "O, O₂ at 0.9 Å, BiP at 1.3 Å, BiO₂ at 1.6 Å", "on_the_relaxed_bare_face": "each element's outermost atom lies at a depth of 0.0 Å for O, 1.1 Å for P and 1.3 Å for Bi", "note": "The lattice lengths are the unstrained crystal's, and the bare levels the strained film's.", "hse06_gap_eV": 4.91, "r2scan_rvv10_gap_without_spin_orbit_coupling_eV": 4.89, "spin_orbit_coupling_included": true, "bare_ionisation_energy_eV": 8.71, "bare_electron_affinity_eV": 3.8}, "fit": "2 cells of BiPO₄(10-10) on 3 of CuAlS₂(101), in 92.6 Å² and 204 atoms; the film is strained by +3.8% and −0.4% in the plane and −1.0% along its normal", "values": {"valence_offset_eV": -3.35, "conduction_offset_eV": -1.57, "work_of_separation_J_per_m2": 0.94, "shortest_distance_across_A": 1.77, "interface_dipole_eV": -1.14, "alignment": "staggered (type II), with the lower conduction edge in BiPO₄ and the higher valence edge in CuAlS₂"}, "standard_errors": {"work_of_separation_J_per_m2": 0.11, "valence_offset_eV": 0.22, "conduction_offset_eV": 0.22, "interface_dipole_eV": 0.34, "shortest_distance_across_A": 0.01}, "definitions": {"valence_offset_eV": "The film's valence edge less the substrate's.", "conduction_offset_eV": "The film's conduction edge less the substrate's.", "work_of_separation_J_per_m2": "The energy to part the interface into two relaxed slabs, with the film still strained.", "shortest_distance_across_A": "The shortest distance between an atom of the substrate and one of the film.", "interface_dipole_eV": "How far joining raises the film's levels against the substrate's, from where a common vacuum level puts them.", "standard_errors": "Rough allowances for tied endings, a field in a slab, charge in r²SCAN's bands or a semimetal's gap on the k-mesh. They aren't statistical, and leave out the method's own error."}, "search": ["the learned potential PET-MAD, with D3's dispersion, relaxed 32 placings of 2 pairs of endings in its first search and 64 more in its further one, and has a work of separation of 1.07 J/m² for the reported placing", "CuAlS₂ ends, before relaxing and in one cell of its face, in S, Al at 0.6 Å, S at 1.1 Å, Al at 1.7 Å", "BiPO₄ ends, before relaxing and in one cell of its face, in O, O₂ at 0.9 Å, BiP at 1.3 Å, BiO₂ at 1.6 Å", "BiPO₄ is chiral, and the search may have laid it in either hand"], "other_endings": ["in the same DFT with BiPO₄ ending in O₂, BiP at 0.9 Å, O₂ at 1.8 Å, O at 2.4 Å, which ranks 0.22 J/m² behind: valence offset −3.18 eV, conduction offset −1.41 eV, dipole −0.93 eV and work of separation 0.72 J/m², with a bare ionisation energy of 8.76 eV for BiPO₄ and O–Al nearest across (its joined cell's furthest atom, of O, moved 1.36 Å; less sure, for a rearranged joined cell)", "in the same functional, on the earlier build, with BiPO₄ ending in O, BiO at 0.8 Å, PO at 1.3 Å, O at 2.4 Å (the cut goes through a plane of Bi₂PO₂, and leaves it partly filled, with BiPO), which ranks 0.36 J/m² behind: valence offset −2.91 eV, conduction offset −1.14 eV, dipole −0.46 eV and work of separation 0.75 J/m², with a bare ionisation energy of 8.96 eV for BiPO₄ and O–Al nearest across (its joined cell's furthest atom, of O, moved 2.48 Å; less sure, for a rearranged joined cell and a rearranged bare slab)", "in the potential alone with CuAlS₂ ending in Cu, S at 0.6 Å, Cu at 1.2 Å, S at 1.8 Å, from a further search, which ranks 0.51 J/m² behind there; it didn't go on to DFT"], "bonding": "shortest distance across 1.77 Å (O–Al, the film's atom first); contacts within 1.17 times their covalent radii and 0.7 Å of both atoms' shortest: O–Al 3.2 per nm² at 1.77–1.81 Å, Bi–S 2.2 per nm² at 2.64–2.72 Å", "structure": {"cell_A": [[-2.639, 5.852, 0.0], [-13.193, -5.852, 0.0], [0.0, 0.0, 50.4]], "symbols": "Cu S Cu S Al S Al S Cu S Cu S Al S Al S Cu S Cu S Al S Al S Cu S Cu S Al S Al S Cu S Cu S Al S Al S Cu S Cu S Al S Al S Cu S Cu S Al S Al S Cu S Cu S Al S Al S Cu S Cu S Al S Al S Cu S Cu S Al S Al S Cu S Cu S Al S Al S Cu S Cu S Al S Al S O O Bi P O O O O O P Bi O O Bi P O O O O O Bi P O O O O O P Bi O O Bi P O O O O O Bi P O O O O O P Bi O O Bi P O O O O O Bi P O O O O O P Bi O O Bi P O O O O O Bi P O O O O O P Bi O O Bi P O O O O O Bi P O O O O O P Bi O O Bi P O O O", "substrate_atoms": 96, "positions_from_the_learned_potential_A": [[-5.37, 2.68, 7.76], [-4.29, -1.87, 7.15], [-2.96, -0.6, 8.39], [-9.12, 1.53, 8.69], [-7.83, 3.39, 9.09], [-3.89, 5.11, 9.81], [-5.29, 1.06, 10.39], [-6.61, 2.8, 10.95], [-5.28, 4.57, 11.55], [-9.27, 0.47, 12.15], [-7.92, 2.23, 12.73], [-3.96, 4.01, 13.35], [-5.28, -0.1, 13.91], [-6.56, 1.66, 14.5], [-5.28, 3.42, 15.09], [-3.96, -0.68, 15.65], [-7.92, 1.09, 16.27], [-3.99, 2.85, 16.86], [-5.28, -1.24, 17.44], [-6.6, 0.54, 18.06], [-5.28, 2.28, 18.62], [-6.56, 4.04, 19.21], [-2.67, -0.02, 19.79], [-9.18, 1.71, 20.31], [-7.91, 3.48, 21.0], [-1.44, -0.62, 21.54], [-5.29, 1.26, 22.22], [-6.63, 3.04, 22.84], [-2.85, -0.93, 23.32], [-9.1, 0.54, 23.88], [-7.9, 2.29, 24.59], [-3.92, 4.55, 24.85], [-13.29, -3.17, 7.76], [-14.85, -1.87, 7.15], [-13.52, -0.6, 8.39], [-3.85, 1.53, 8.69], [-2.55, 3.39, 9.09], [-11.8, -0.74, 9.81], [-13.2, -4.79, 10.39], [-1.33, 2.8, 10.95], [-13.19, -1.28, 11.55], [-3.99, 0.47, 12.15], [-2.64, 2.23, 12.73], [-11.87, -1.84, 13.35], [-2.64, 5.75, 13.91], [-1.28, 1.66, 14.5], [-13.19, -2.43, 15.09], [-14.51, -0.68, 15.65], [-2.64, 1.09, 16.27], [-11.91, -3.0, 16.86], [-2.64, 4.61, 17.44], [-1.32, 0.54, 18.06], [-13.19, -3.57, 18.62], [-14.48, -1.81, 19.21], [-13.16, -0.07, 19.84], [-3.97, 1.73, 20.38], [-2.63, 3.5, 21.05], [-11.84, -0.7, 21.55], [-13.25, -4.75, 22.06], [-1.33, 2.86, 22.83], [-13.12, -1.28, 23.37], [-4.07, 0.78, 24.12], [-2.81, 2.62, 24.54], [-11.54, -1.92, 24.87], [-8.01, -3.17, 7.76], [-9.57, -1.87, 7.15], [-8.24, -0.6, 8.39], [-11.76, -4.33, 8.69], [-10.47, -2.46, 9.09], [-6.53, -0.74, 9.81], [-10.56, 1.06, 10.39], [-9.25, -3.05, 10.95], [-7.92, -1.28, 11.55], [-14.55, 0.47, 12.15], [-10.55, -3.62, 12.73], [-6.6, -1.84, 13.35], [-10.55, -0.1, 13.91], [-11.84, 1.66, 14.5], [-7.92, -2.43, 15.09], [-9.24, -0.68, 15.65], [-13.19, 1.09, 16.27], [-9.27, 2.85, 16.86], [-10.55, -1.24, 17.44], [-11.87, 0.54, 18.06], [-10.55, 2.28, 18.62], [-9.2, -1.81, 19.21], [-7.88, -0.07, 19.84], [-11.86, -4.16, 20.33], [-10.49, -2.44, 21.0], [-6.56, -0.58, 21.59], [-10.4, 1.0, 22.1], [-9.05, -3.02, 22.65], [-7.86, -1.22, 23.37], [-14.45, 0.47, 23.68], [-10.45, -3.75, 24.26], [-6.71, -1.94, 25.19], [-10.4, -4.61, 43.25], [-3.1, 0.85, 43.23], [-11.13, -0.52, 42.27], [-9.99, -3.39, 42.48], [-2.17, -0.94, 41.61], [-11.15, -2.82, 41.5], [-2.86, 3.05, 41.04], [-12.23, -0.73, 40.28], [-13.79, -3.56, 40.14], [-2.09, 2.5, 39.8], [-3.66, 5.38, 39.64], [-14.27, 0.61, 39.54], [-2.64, 1.12, 39.39], [-11.76, -2.98, 39.36], [-12.86, 0.11, 39.14], [-12.03, 1.37, 38.83], [-2.31, 3.54, 38.7], [-12.91, -0.84, 37.94], [-0.62, -0.09, 37.42], [-13.0, -3.52, 37.27], [-14.41, -1.75, 36.51], [-13.38, -4.79, 36.5], [-12.16, -5.36, 35.75], [-1.34, 1.5, 35.59], [-12.75, -1.23, 35.06], [-2.39, 3.68, 34.32], [-10.5, -2.07, 34.15], [-12.01, -1.85, 33.86], [-13.55, 0.98, 33.63], [-4.43, 5.0, 33.53], [-12.57, -3.24, 33.5], [-1.89, 1.49, 33.41], [-3.01, 4.51, 33.18], [-15.38, -0.07, 32.89], [-12.23, -0.84, 32.72], [-3.02, 3.54, 31.98], [-10.52, -4.47, 31.46], [-3.11, 0.87, 31.31], [-11.13, -0.28, 30.68], [-10.13, -3.31, 30.54], [-2.24, -0.99, 29.79], [-11.32, -2.84, 29.7], [-3.28, 3.04, 28.44], [-12.01, 0.34, 27.86], [-14.09, -3.68, 28.24], [-2.27, 2.18, 27.62], [-3.97, 5.05, 27.53], [-11.68, -4.47, 27.32], [-2.89, 0.76, 27.55], [-12.16, -2.39, 27.54], [-13.15, 0.54, 26.81], [-12.38, 1.37, 25.72], [-2.16, 2.67, 26.16], [-13.72, -0.82, 26.46], [-3.8, -1.68, 43.25], [-9.7, -2.08, 43.23], [-4.54, 2.41, 42.27], [-3.39, -0.47, 42.48], [-8.77, -3.87, 41.61], [-4.55, 0.11, 41.5], [-9.45, 0.13, 41.04], [-5.64, 2.19, 40.28], [-7.19, -0.63, 40.14], [-8.69, -0.43, 39.8], [-10.26, 2.45, 39.64], [-7.67, 3.53, 39.54], [-9.24, -1.8, 39.39], [-5.17, -0.05, 39.36], [-6.27, 3.04, 39.14], [-5.43, 4.29, 38.83], [-8.9, 0.62, 38.7], [-6.32, 2.08, 37.94], [-7.22, -3.01, 37.42], [-6.4, -0.59, 37.27], [-7.81, 1.18, 36.51], [-6.78, -1.87, 36.5], [-5.56, -2.43, 35.75], [-7.94, -1.43, 35.59], [-6.15, 1.69, 35.06], [-8.98, 0.75, 34.32], [-3.9, 0.85, 34.15], [-5.41, 1.08, 33.86], [-6.95, 3.9, 33.63], [-11.03, 2.07, 33.53], [-5.97, -0.32, 33.5], [-8.49, -1.44, 33.41], [-9.61, 1.58, 33.18], [-8.79, 2.86, 32.89], [-5.64, 2.08, 32.72], [-9.62, 0.62, 31.98], [-3.92, -1.55, 31.46], [-9.7, -2.05, 31.31], [-4.55, 2.6, 30.65], [-3.48, -0.42, 30.52], [-8.85, -3.82, 29.82], [-4.64, -0.01, 29.61], [-9.57, 0.24, 29.15], [-6.03, 1.8, 28.36], [-7.48, -0.91, 28.28], [-8.95, -0.54, 27.94], [-10.49, 2.06, 27.73], [-8.09, 3.22, 27.94], [-9.67, -1.86, 27.65], [-5.5, -0.32, 27.54], [-6.72, 2.76, 27.4], [-5.93, 4.08, 27.26], [-9.07, 0.5, 26.83], [-6.84, 2.08, 26.01]], "relaxed_positions_A": [[-5.37, 2.68, 7.76], [-4.29, -1.87, 7.15], [-2.96, -0.6, 8.39], [-9.12, 1.53, 8.69], [-7.83, 3.39, 9.09], [-3.89, 5.11, 9.81], [-5.29, 1.06, 10.39], [-6.61, 2.8, 10.95], [-5.28, 4.57, 11.55], [-9.27, 0.47, 12.15], [-7.92, 2.23, 12.73], [-3.96, 4.01, 13.35], [-5.28, -0.1, 13.91], [-6.56, 1.66, 14.5], [-5.28, 3.42, 15.09], [-3.96, -0.68, 15.65], [-7.92, 1.09, 16.27], [-3.99, 2.85, 16.86], [-5.28, -1.24, 17.44], [-6.6, 0.54, 18.06], [-5.28, 2.28, 18.62], [-6.56, 4.04, 19.21], [-2.68, -0.02, 19.77], [-9.2, 1.7, 20.33], [-7.93, 3.49, 20.96], [-1.46, -0.61, 21.55], [-5.3, 1.24, 22.24], [-6.65, 3.04, 22.83], [-2.9, -0.9, 23.28], [-9.12, 0.51, 23.93], [-7.89, 2.26, 24.55], [-3.95, 4.57, 24.81], [-13.29, -3.17, 7.76], [-14.85, -1.87, 7.15], [-13.52, -0.6, 8.39], [-3.85, 1.53, 8.69], [-2.55, 3.39, 9.09], [-11.8, -0.74, 9.81], [-13.2, -4.79, 10.39], [-1.33, 2.8, 10.95], [-13.19, -1.28, 11.55], [-3.99, 0.47, 12.15], [-2.64, 2.23, 12.73], [-11.87, -1.84, 13.35], [-2.64, 5.75, 13.91], [-1.28, 1.66, 14.5], [-13.19, -2.43, 15.09], [-14.51, -0.68, 15.65], [-2.64, 1.09, 16.27], [-11.91, -3.0, 16.86], [-2.64, 4.61, 17.44], [-1.32, 0.54, 18.06], [-13.19, -3.57, 18.62], [-14.48, -1.81, 19.21], [-13.17, -0.07, 19.82], [-3.98, 1.72, 20.39], [-2.63, 3.5, 21.03], [-11.87, -0.7, 21.56], [-13.24, -4.75, 22.09], [-1.35, 2.85, 22.85], [-13.16, -1.27, 23.34], [-4.1, 0.79, 24.18], [-2.82, 2.63, 24.54], [-11.57, -1.93, 24.87], [-8.01, -3.17, 7.76], [-9.57, -1.87, 7.15], [-8.24, -0.6, 8.39], [-11.76, -4.33, 8.69], [-10.47, -2.46, 9.09], [-6.53, -0.74, 9.81], [-10.56, 1.06, 10.39], [-9.25, -3.05, 10.95], [-7.92, -1.28, 11.55], [-14.55, 0.47, 12.15], [-10.55, -3.62, 12.73], [-6.6, -1.84, 13.35], [-10.55, -0.1, 13.91], [-11.84, 1.66, 14.5], [-7.92, -2.43, 15.09], [-9.24, -0.68, 15.65], [-13.19, 1.09, 16.27], [-9.27, 2.85, 16.86], [-10.55, -1.24, 17.44], [-11.87, 0.54, 18.06], [-10.55, 2.28, 18.62], [-9.2, -1.81, 19.21], [-7.89, -0.06, 19.82], [-11.87, -4.17, 20.35], [-10.51, -2.44, 20.97], [-6.58, -0.58, 21.61], [-10.42, 1.0, 22.13], [-9.07, -3.03, 22.65], [-7.89, -1.23, 23.35], [-14.47, 0.47, 23.76], [-10.44, -3.75, 24.25], [-6.75, -2.0, 25.2], [-10.43, -4.6, 43.23], [-3.13, 0.86, 43.21], [-11.17, -0.51, 42.25], [-10.02, -3.39, 42.47], [-2.21, -0.94, 41.6], [-11.18, -2.81, 41.49], [-2.89, 3.06, 41.02], [-12.27, -0.73, 40.27], [-13.82, -3.55, 40.12], [-2.12, 2.5, 39.78], [-3.7, 5.38, 39.62], [-14.3, 0.61, 39.53], [-2.68, 1.13, 39.38], [-11.8, -2.97, 39.35], [-12.9, 0.12, 39.12], [-12.06, 1.37, 38.81], [-2.34, 3.55, 38.69], [-12.95, -0.84, 37.93], [-0.66, -0.08, 37.4], [-13.03, -3.51, 37.26], [-14.44, -1.74, 36.49], [-13.41, -4.79, 36.49], [-12.19, -5.35, 35.73], [-1.37, 1.5, 35.57], [-12.78, -1.23, 35.05], [-2.42, 3.68, 34.3], [-10.54, -2.07, 34.13], [-12.04, -1.84, 33.85], [-13.58, 0.98, 33.61], [-4.47, 5.01, 33.51], [-12.6, -3.24, 33.49], [-1.93, 1.49, 33.4], [-3.04, 4.51, 33.17], [-15.42, -0.07, 32.87], [-12.27, -0.84, 32.71], [-3.05, 3.55, 31.97], [-10.55, -4.47, 31.44], [-3.14, 0.88, 31.3], [-11.14, -0.27, 30.58], [-10.16, -3.3, 30.51], [-2.24, -1.0, 29.79], [-11.35, -2.8, 29.7], [-3.27, 2.97, 28.52], [-11.96, 0.31, 27.85], [-14.07, -3.69, 28.21], [-2.27, 2.16, 27.63], [-3.94, 5.01, 27.41], [-11.61, -4.44, 27.41], [-2.84, 0.73, 27.51], [-12.16, -2.36, 27.49], [-13.13, 0.55, 26.85], [-12.35, 1.42, 25.76], [-2.25, 2.76, 26.21], [-13.74, -0.78, 26.49], [-3.83, -1.68, 43.23], [-9.73, -2.07, 43.21], [-4.57, 2.42, 42.25], [-3.42, -0.46, 42.47], [-8.8, -3.86, 41.6], [-4.59, 0.11, 41.49], [-9.49, 0.13, 41.02], [-5.67, 2.2, 40.27], [-7.22, -0.62, 40.12], [-8.72, -0.42, 39.78], [-10.29, 2.46, 39.62], [-7.7, 3.54, 39.53], [-9.27, -1.8, 39.38], [-5.2, -0.05, 39.35], [-6.3, 3.04, 39.12], [-5.47, 4.3, 38.81], [-8.94, 0.62, 38.69], [-6.35, 2.09, 37.93], [-7.25, -3.01, 37.4], [-6.44, -0.58, 37.26], [-7.84, 1.18, 36.49], [-6.81, -1.86, 36.49], [-5.59, -2.43, 35.73], [-7.97, -1.43, 35.57], [-6.19, 1.7, 35.05], [-9.02, 0.75, 34.3], [-3.94, 0.86, 34.13], [-5.44, 1.08, 33.85], [-6.99, 3.91, 33.61], [-11.06, 2.08, 33.51], [-6.0, -0.31, 33.49], [-8.52, -1.43, 33.4], [-9.64, 1.58, 33.17], [-8.82, 2.86, 32.87], [-5.67, 2.09, 32.71], [-9.65, 0.62, 31.97], [-3.95, -1.54, 31.44], [-9.74, -2.05, 31.3], [-4.57, 2.61, 30.53], [-3.49, -0.42, 30.5], [-8.9, -3.82, 29.77], [-4.63, -0.01, 29.57], [-9.48, 0.14, 29.25], [-6.05, 1.79, 28.36], [-7.47, -0.93, 28.2], [-8.94, -0.52, 27.96], [-10.52, 2.19, 27.56], [-8.09, 3.23, 27.92], [-9.67, -1.83, 27.6], [-5.49, -0.32, 27.47], [-6.73, 2.74, 27.38], [-5.93, 4.06, 27.25], [-9.09, 0.57, 26.9], [-6.84, 2.05, 26.0]], "largest_force_eV_per_A": 0.064}, "notes_on_the_results": {"warnings": ["Another arrangement ties with the reported one, so its values could have come first.", "The comparison with measurements was made on an earlier build than this pair's runs, and wasn't repeated on theirs.", "The comparison with measurements had no search of the whole zone, and took every spin–orbit shift from r²SCAN, so it doesn't test how the edges of BiPO₄ are found here."]}, "run_times": ["structure search with the learned potential PET-MAD and D3 (204 atoms): 1,025 s on 16 vCPUs (AMD EPYC).", "r²SCAN+rVV10 potentials and edges of a bulk crystal in our DFT code, 2 runs (8 to 18 atoms): 6 to 7 s each on 16 vCPUs (AMD EPYC).", "HSE06 band edges of a bulk crystal in our DFT code, 2 runs (8 to 18 atoms): 15 to 23 s each on 16 vCPUs (AMD EPYC).", "r²SCAN+rVV10 relaxation of a slab in our DFT code, 3 runs (96 to 204 atoms): 208 to 2,314 s each on 16 vCPUs (Intel Xeon).", "r²SCAN+rVV10 single point of a slab in our DFT code, 3 runs (96 to 204 atoms): 59 to 247 s each on 16 vCPUs (Intel Xeon).", "structure search with the learned potential PET-MAD and D3 (204 atoms): 772 s on 16 vCPUs (AMD EPYC).", "r²SCAN+rVV10 single point of a slab in our DFT code, 3 runs (204 atoms): 160 to 387 s each on 16 vCPUs (AMD EPYC, Intel Xeon).", "r²SCAN+rVV10 single point of a slab in our DFT code, 4 runs (96 to 108 atoms): 82 to 206 s each on 8 vCPUs (AMD EPYC, Intel Xeon).", "potentials and band edges of a bulk crystal in our DFT code, in r²SCAN+rVV10, 2 runs (8 to 18 atoms): 7 to 8 s each on 16 vCPUs (AMD EPYC, Intel Xeon).", "r²SCAN+rVV10 relaxation of a slab in our DFT code, 2 runs (204 atoms): 703 to 870 s each on 32 vCPUs (Intel Xeon).", "r²SCAN+rVV10 relaxation of a slab in our DFT code, 2 runs (108 atoms): 118 to 477 s each on 16 vCPUs (AMD EPYC, Intel Xeon).", "energies of bare slabs, with their faces cut and relaxed, in the learned potential PET-MAD with D3, 2 runs (108 atoms): 93 to 131 s each on 4 vCPUs (AMD EPYC).", "HSE06 band edges of CuAlS₂, at listed points and over the zone, in our DFT code (8 atoms): 19 s on 16 vCPUs (AMD EPYC).", "HSE06 band edges of BiPO₄, at listed points and over the zone, in our DFT code (18 atoms): 28 s on 16 vCPUs (AMD EPYC).", "HSE06 band edges of BiPO₄ over the zone, without and with spin–orbit coupling, each started from r²SCAN, in our DFT code (18 atoms): 442 s on 16 vCPUs (Intel Xeon)."]}